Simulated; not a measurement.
{"material": "P4₂/mnm PbO₂(100) on Fm-3m HgF₂(111)", "family": "junctions of semiconductors and insulators", "design": {"substrate": "HgF2", "film": "PbO2", "fit": 1}, "method": "Our DFT code. r²SCAN+rVV10 with PAW at 480 eV and a dipole correction, on two stoichiometric slabs that meet at one interface, in vacuum. A metal's slab is about 12 Å thick, and another's about 18 to 22 Å, or less in the densest crystals. The learned potential PET-MAD, with D3, thins the strained film, relaxes each slab's far face, and searches the placings of a few stored endings. It moves a magnetic metal, and some other magnets, only as a whole, and those thin as a usual metal does. For up to three pairs of endings, DFT then relaxes up to 6 Å on each side of the interface, with the rest of the film rigid, and the same atoms of each slab alone. The values are those of the pair with the highest work of separation less the cost of its two cuts, which is the potential's less what the bare slabs gain in DFT. Band edges are the unstrained bulk crystals' in HSE06, plus spin–orbit shifts from r²SCAN in VASP where an element is as heavy as Cu (in a magnet, only with Se, Br, Te or I). They are lined up by the atoms' potentials in each slab's middle, and followed to the interface along any field there. Where a metal's carriers enter r²SCAN's own bands, they are read just behind the relaxed atoms. The crystals were relaxed once beforehand in VASP's r²SCAN+rVV10, and PET-MAD ranked their faces.", "check_against_measurements": {"summary": "The valence offsets were compared with published measurements on 103 pairs, whatever face was measured, and the conduction offsets on 40, many of them derived from measured gaps. They were 0.91 and 0.93 eV off (root mean square). Half of the valence offsets were within 0.38 eV, but 19 missed by over 1 eV, and the worst by 3.9 eV. Sorted afterwards, those with a face that is said to be made neutral by a partly filled plane, or with a warning of a field, did no better than predicting no change, and those with a gap of over 6 eV were about 1.2 eV off. The work and the dipole are unchecked. About a fifth of the library was added after this comparison: most of its magnets, ordered alloys and semimetals, every crystal of over 24 atoms, and those with Pr, Nd or a noble gas.", "properties": {"valence offset": {"bar": "missed, with a mean error in a change of 0.92 eV, against a bar of 0.35 and 1.76 for predicting no change", "least_change_taken_as_resolved": "0.95 eV"}, "conduction offset": {"bar": "missed, with a mean error in a change of 0.70 eV, against a bar of 0.35 and 1.42 for predicting no change", "least_change_taken_as_resolved": "0.95 eV"}}}, "known_limit": "Our DFT code often warns that a k-mesh, which is shifted off Γ, lacks the crystal's symmetry. For 107 bulk crystals with that warning, the HSE06 gaps were within 0.1 eV of VASP's. Its effect on the slabs is untested.", "no_result": "PbO₂ has no gap in HSE06 with spin–orbit coupling.", "run_times": ["r²SCAN+rVV10 potentials and edges of a bulk crystal in our DFT code, 2 runs (3 to 6 atoms): 5 to 19 s each on 16 vCPUs (AMD EPYC, Intel Xeon).", "HSE06 band edges of a bulk crystal in our DFT code, 2 runs (3 to 6 atoms): 7 to 9 s each on 16 vCPUs (AMD EPYC).", "structure search with the learned potential PET-MAD and D3 (213 atoms): 843 s on 16 vCPUs (AMD EPYC)."]}